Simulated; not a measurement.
{"title": "He dissolved in Mo₃Al, between its sites and at its vacancies", "series": ["He in intermetallic compounds, at vacancies", "He in intermetallic compounds, between the sites", "Light impurities in Mo₃Al, at Al vacancies", "Light impurities in Mo₃Al, at Mo vacancies", "Light impurities in Mo₃Al, between the sites"], "method": "Plane-wave PAW DFT in VASP 6.6.1, in a neutral periodic cell of the ideal crystal, of fixed size, with no spin–orbit coupling. The supercells have no spin, though PBEsol tested the guest's main structures for a moment. The learned potentials PET-MAD-S 1.6 and PET-OMAD-S 1.0 proposed structures and shaped the optimiser's steps, and give none of the values. r²SCAN relaxed them with quicker settings: a coarse 2×2×2 k-mesh, a smearing of 0.2 eV, a cutoff of 400 eV, and softer PAW datasets, some with fewer semicore shells. Those also gave the guest's force constants, by central differences with the host held still. Its final energies are single points at 500 eV, with the recommended or harder datasets, on a 4×4×4 mesh in the coarse mesh's density (Harris's energy), extrapolated from a smearing of 0.1 eV to none. For those each structure was given any symmetry that it had within 0.1 Å, and stretched to those datasets' lattice, which was relaxed at 800 eV. r²SCAN+rVV10, PBEsol and RPBE gave single points at those structures on the coarse mesh, stretched to each one's own lattice (for r²SCAN+rVV10 only to first order, by the pressure), and take r²SCAN's correction for the mesh and its force constants. Each relaxed its own gases and elements.", "search": "Each potential relaxed the guest from starts all over the crystal and within 2.8 Å of each vacancy, and shook the lowest forms. Forms with a neighbour of another element in the vacancy, and the guest at that neighbour's site, were also sought. r²SCAN screened the unlike low ones by single points, and relaxed the likeliest. A lower form can be missed, and the guest meets no other defect or guest. Twenty random cases were searched again, harder and from another seed but with the same potentials. They gave no lower interstitial, and one trap that was 0.04 eV lower. ", "definitions": "A solution energy is that of putting one guest atom in the crystal, in the lowest form found, and is positive where that costs energy. It's static unless it has the zero-point energies, of the guest and the gas alone. At a vacancy the guest may take the empty site or lie beside it, and the removed atom joins its own pure element (face-centred cubic Al; body-centred cubic Mo), so those energies are lower in a crystal that is poor in that element, and the sites are not for one equilibrium. A binding energy is that gained when an interstitial guest meets a vacancy that is already there. A solubility is the guests per host atom in equilibrium with 1 bar of each named gas, for an ideal gas and guests that don't meet. Above about −2 it only says how far the guest's activity must fall for the solution to be dilute, and any compound that the guest forms with the host would cap it. Values at a temperature count the guest's own harmonic vibrations and its equivalent places, but not the host's vibrations, expansion, melting or changes of phase, which can be worth a decade or two. A relaxation volume is the defect's swelling of the crystal at a fixed shape: the rise in the cell's pressure times its volume, over the bulk modulus for an even scaling of the perfect crystal. A free crystal's can differ much where the crystal is anisotropic or its atoms shift under pressure, and a small one even in sign. The strain energy is roughly what the even swelling would release, and hasn't been taken off.", "known_errors": "We found no sound measurement for this sort of guest and host, so these values are unchecked. In tests, a still finer mesh moved solution and binding energies by up to 0.07 eV (6%) in eight cases, harder datasets at 600 eV by up to 0.04 eV (1%) in six, and a self-consistent density moved five solution energies by up to 0.03 eV (1%). Seventeen metals' vacancies were within 3% of a second program's. The fine mesh's own correction can be 0.6 eV (20 to 60%), so the other methods, which borrow it, aren't wholly independent. The cell's size wasn't tested. Relaxation volumes come from the coarse mesh, and were up to 12% off for five interstitials, and probably about 20% for copper's vacancy, though one doubtful test gave 50%.", "host": {"name": "Mo₃Al", "structure": "Cr₃Si type (A15)", "space_group": "Pm-3n (223)", "r²SCAN lattice constants, Å": [4.952, 4.952, 4.952], "r²SCAN bulk modulus, under a uniform stretch with no relaxation, GPa": 235, "supercell": "128 sites, about 14 Å or more from their images", "formation energy, eV per atom": {"r²SCAN": -0.26, "r²SCAN+rVV10": -0.25, "PBEsol": -0.24, "RPBE": -0.24}, "r²SCAN mean Bader charges, e": {"Mo": -0.4, "Al": 1.19}}, "forms": {"as an interstitial": {"solution energy, eV": {"from He gas": {"static": {"r²SCAN": 5.09, "r²SCAN+rVV10": 5.08, "PBEsol": 4.84, "RPBE": 5.14}, "with zero-point energies": {"r²SCAN": 5.18, "r²SCAN+rVV10": 5.18, "PBEsol": 4.93, "RPBE": 5.23}}}, "agreement": "r²SCAN, r²SCAN+rVV10, PBEsol and RPBE put the static solution energy from He gas from 4.84 to 5.14 eV, a spread of 6% of r²SCAN's value.", "log₁₀ of the solubility in this form": {"under He": {"100 °C": {"r²SCAN": -75.5, "r²SCAN+rVV10": -75.4, "PBEsol": -72.1, "RPBE": -76.2}, "400 °C": {"r²SCAN": -44.5, "r²SCAN+rVV10": -44.5, "PBEsol": -42.7, "RPBE": -45.0}, "800 °C": {"r²SCAN": -30.1, "r²SCAN+rVV10": -30.1, "PBEsol": -29.0, "RPBE": -30.4}}}, "r²SCAN's lowest form": {"form": "The guest lies 1.75 Å from the nearest site, which is one of Mo.", "guest's nearest atoms' distances, Å": {"Mo": [1.9, 1.9, 1.9], "Al": [2.27, 2.27]}, "guest's Bader charge, e": -0.2, "guest's Bader volume, Å³": 3.6, "quanta of the guest's vibrations, meV": [50, 68, 68], "relaxation volume, Å³": 6.4, "strain energy of the fixed cell, eV": 0.02, "atoms around the guest (x y z from it, Å)": "Mo 0.00 -1.35 -1.35; Mo 1.35 0.00 1.35; Mo -1.35 1.35 0.00; Al -1.31 -1.31 1.31; Al 1.31 1.31 -1.31; Mo 1.24 -2.48 1.24; Mo -2.48 -1.24 -1.24; Mo -1.24 1.24 2.48; Mo -1.24 1.24 -2.48; Mo 1.24 2.48 1.24; Mo 2.48 -1.24 -1.24"}, "other low forms": [{"static energy over that form, eV": {"r²SCAN": 0.17, "r²SCAN+rVV10": 0.17, "PBEsol": 0.21, "RPBE": 0.19}, "in r²SCAN": {"form": "The guest lies 1.68 Å from the nearest site, which is one of Al.", "guest's nearest atoms' distances, Å": {"Mo": [1.89, 1.91, 1.91], "Al": [1.94]}, "guest's Bader charge, e": -0.21, "guest's Bader volume, Å³": 3.7, "quanta of the guest's vibrations, meV": [52, 63, 76], "relaxation volume, Å³": 6.8, "strain energy of the fixed cell, eV": 0.02, "atoms around the guest (x y z from it, Å)": "Mo -1.88 0.00 0.26; Mo 0.82 1.32 -1.11; Mo 0.82 -1.32 -1.11; Al 0.87 0.00 1.73; Mo -1.72 0.00 -2.25; Mo -0.47 -2.48 1.50; Mo -0.47 2.48 1.50; Al -1.70 -2.47 -0.99; Al -1.70 2.47 -0.99; Mo -1.71 0.00 2.73; Mo 3.25 0.00 0.25"}}]}, "at the Al vacancy": {"lone vacancy's formation energy, eV": {"r²SCAN": 3.8, "r²SCAN+rVV10": 3.88, "PBEsol": 3.75, "RPBE": 3.52}, "solution energy, with the making of the vacancy, eV": {"from He gas": {"static": {"r²SCAN": 6.2, "r²SCAN+rVV10": 6.25, "PBEsol": 6.03, "RPBE": 5.95}, "with zero-point energies": {"r²SCAN": 6.26, "r²SCAN+rVV10": 6.31, "PBEsol": 6.09, "RPBE": 6.01}}}, "binding energy, eV": {"static": {"r²SCAN": 2.69, "r²SCAN+rVV10": 2.72, "PBEsol": 2.56, "RPBE": 2.71}, "with zero-point energies": {"r²SCAN": 2.72, "r²SCAN+rVV10": 2.75, "PBEsol": 2.59, "RPBE": 2.74}}, "agreement": "r²SCAN, r²SCAN+rVV10, PBEsol and RPBE put the static binding energy from 2.56 to 2.72 eV, a spread of 6% of r²SCAN's value.", "log₁₀ of the vacancies per host atom that would trap half of the guests": {"100 °C": {"r²SCAN": -37.0, "r²SCAN+rVV10": -37.3, "PBEsol": -35.1, "RPBE": -37.1}, "400 °C": {"r²SCAN": -20.6, "r²SCAN+rVV10": -20.8, "PBEsol": -19.6, "RPBE": -20.7}, "800 °C": {"r²SCAN": -13.0, "r²SCAN+rVV10": -13.1, "PBEsol": -12.4, "RPBE": -13.1}}, "in r²SCAN": {"form": "The guest is on a site of Al, 0.0 Å from its centre.", "guest's nearest atoms' distances, Å": {"Mo": [2.75, 2.75, 2.75, 2.75, 2.75, 2.75, 2.75, 2.75, 2.75, 2.75, 2.75, 2.75]}, "guest's Bader charge, e": -0.13, "guest's Bader volume, Å³": 5.1, "quanta of the guest's vibrations, meV": [42, 42, 42], "relaxation volume, Å³": -2.3, "strain energy of the fixed cell, eV": 0.0, "atoms around the guest (x y z from it, Å)": "Mo 1.23 0.00 2.46; Mo -2.46 1.23 0.00; Mo 0.00 -2.46 -1.23; Mo -2.46 -1.23 0.00; Mo -1.23 0.00 2.46; Mo 0.00 -2.46 1.23; Mo 0.00 2.46 -1.23; Mo 1.23 0.00 -2.46; Mo 2.46 1.23 0.00; Mo 0.00 2.46 1.23; Mo 2.46 -1.23 0.00; Mo -1.23 0.00 -2.46"}}, "at the Mo vacancy": {"lone vacancy's formation energy, eV": {"r²SCAN": 3.36, "r²SCAN+rVV10": 3.47, "PBEsol": 3.35, "RPBE": 3.05}, "solution energy, with the making of the vacancy, eV": {"from He gas": {"static": {"r²SCAN": 4.86, "r²SCAN+rVV10": 4.94, "PBEsol": 4.73, "RPBE": 4.64}, "with zero-point energies": {"r²SCAN": 4.94, "r²SCAN+rVV10": 5.02, "PBEsol": 4.81, "RPBE": 4.72}}}, "binding energy, eV": {"static": {"r²SCAN": 3.59, "r²SCAN+rVV10": 3.62, "PBEsol": 3.45, "RPBE": 3.56}, "with zero-point energies": {"r²SCAN": 3.6, "r²SCAN+rVV10": 3.63, "PBEsol": 3.47, "RPBE": 3.57}}, "agreement": "r²SCAN, r²SCAN+rVV10, PBEsol and RPBE put the static binding energy from 3.45 to 3.62 eV, a spread of 5% of r²SCAN's value.", "log₁₀ of the vacancies per host atom that would trap half of the guests": {"100 °C": {"r²SCAN": -48.7, "r²SCAN+rVV10": -49.2, "PBEsol": -46.9, "RPBE": -48.3}, "400 °C": {"r²SCAN": -27.1, "r²SCAN+rVV10": -27.3, "PBEsol": -26.1, "RPBE": -26.8}, "800 °C": {"r²SCAN": -16.9, "r²SCAN+rVV10": -17.1, "PBEsol": -16.4, "RPBE": -16.8}}, "in r²SCAN": {"form": "The guest is on a site of Mo, 0.0 Å from its centre.", "guest's nearest atoms' distances, Å": {"Mo": [2.41, 2.41, 3.08, 3.08, 3.08, 3.08, 3.08, 3.08, 3.08, 3.08], "Al": [2.72, 2.72, 2.72, 2.72]}, "guest's Bader charge, e": -0.12, "guest's Bader volume, Å³": 5.4, "quanta of the guest's vibrations, meV": [33, 62, 62], "relaxation volume, Å³": -1.5, "strain energy of the fixed cell, eV": 0.0, "atoms around the guest (x y z from it, Å)": "Mo -2.41 0.00 0.00; Mo 2.41 0.00 0.00; Al -1.19 0.00 -2.45; Al 1.19 -2.45 0.00; Al -1.19 0.00 2.45; Al 1.19 2.45 0.00; Mo 1.27 1.24 2.52; Mo -1.27 2.52 1.24; Mo 1.27 -1.24 2.52; Mo -1.27 -2.52 -1.24; Mo -1.27 -2.52 1.24; Mo 1.28 1.24 -2.52; Mo -1.27 2.52 -1.24; Mo 1.28 -1.24 -2.52"}}}, "run_times": ["a perfect crystal, relaxed in r²SCAN in VASP, 4 runs (1 to 8 atoms): 50 to 393 s each on 32 vCPUs (AMD EPYC, Intel Xeon).", "a perfect crystal, relaxed in PBEsol in VASP, 3 runs (1 to 8 atoms): 27 to 182 s each on 32 vCPUs (AMD EPYC).", "a perfect crystal, relaxed in RPBE in VASP, 3 runs (1 to 8 atoms): 27 to 259 s each on 32 vCPUs (AMD EPYC, Intel Xeon).", "a perfect crystal, relaxed in r²SCAN+rVV10 in VASP, 3 runs (1 to 8 atoms): 50 to 359 s each on 32 vCPUs (AMD EPYC, Intel Xeon).", "a reference gas, relaxed in r²SCAN in VASP, with its vibrations (1 atoms): 48 s on 16 vCPUs (AMD EPYC).", "a reference gas, relaxed in PBEsol in VASP, with its vibrations (1 atoms): 33 s on 16 vCPUs (AMD EPYC).", "a reference gas, relaxed in RPBE in VASP, with its vibrations (1 atoms): 43 s on 16 vCPUs (AMD EPYC).", "a reference gas, relaxed in r²SCAN+rVV10 in VASP, with its vibrations (1 atoms): 65 s on 16 vCPUs (AMD EPYC).", "single points in r²SCAN and r²SCAN+rVV10 in VASP, with Bader charges by critic2, and r²SCAN's levels on the fine mesh, 9 runs (127 to 129 atoms): 3,051 to 19,896 s each on 32 vCPUs (AMD EPYC, Intel Xeon).", "a PBEsol single point in VASP, on the coarse mesh, 9 runs (127 to 129 atoms): 1,549 to 2,185 s each on 16 vCPUs (AMD EPYC, Intel Xeon).", "a RPBE single point in VASP, on the coarse mesh, 9 runs (127 to 129 atoms): 1,434 to 2,254 s each on 16 vCPUs (AMD EPYC, Intel Xeon).", "a search for forms and paths with the learned potential PET-MAD-S 1.6, which only proposes structures (129 atoms): 1,721 s on 8 vCPUs (Intel Xeon).", "a search for forms and paths with the learned potential PET-OMAD-S 1.0, which only proposes structures (129 atoms): 982 s on 8 vCPUs (AMD EPYC).", "the choice of the next runs, with any further paths from the learned potential PET-MAD-S 1.6, 6 runs: 2 to 3 s each on 4 vCPUs (AMD EPYC, Intel Xeon).", "a r²SCAN single point in VASP, to screen a proposed structure, 18 runs (127 to 129 atoms): 1,320 to 6,290 s each on 16 vCPUs (AMD EPYC, Intel Xeon).", "a r²SCAN relaxation in VASP, with the guest's force constants, 5 runs (128 to 129 atoms): 3,831 to 16,960 s each on 32 vCPUs (AMD EPYC, Intel Xeon).", "a r²SCAN search for a saddle in VASP, with the guest's force constants and a descent to its ends, 4 runs (129 atoms): 4,375 to 11,642 s each on 32 vCPUs (AMD EPYC).", "PBEsol single points in VASP, with and without spin, 4 runs (128 to 129 atoms): 3,528 to 5,727 s each on 16 vCPUs (AMD EPYC, Intel Xeon).", "a search for single sites' forms with the learned potential PET-MAD-S 1.6, which only proposes structures, 2 runs (127 atoms): 250 to 539 s each on 4 vCPUs (AMD EPYC).", "a search for single sites' forms with the learned potential PET-OMat-S 1.0, which only proposes structures, 2 runs (127 atoms): 155 to 179 s each on 4 vCPUs (AMD EPYC).", "a r²SCAN relaxation in VASP, 2 runs (127 atoms): 3,130 to 4,053 s each on 32 vCPUs (AMD EPYC, Intel Xeon).", "a search for the guest's forms at a vacancy with the learned potential PET-MAD-S 1.6, which only proposes structures, 4 runs (128 atoms): 240 to 988 s each on 8 vCPUs (AMD EPYC, Intel Xeon).", "a search for the guest's forms at a vacancy with the learned potential PET-OMAD-S 1.0, which only proposes structures, 2 runs (128 atoms): 126 to 138 s each on 8 vCPUs (AMD EPYC)."]}